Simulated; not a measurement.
{"material": "Fm-3m Co₂FeSi(100) on C2/m Al₂O₃(100)", "family": "metals on semiconductors and insulators", "design": {"substrate": "Al2O3 C2/m", "film": "Co2FeSi", "fit": 1}, "method": "One abrupt interface between two stoichiometric slabs in vacuum, at 0 K, with the film strained to the substrate. Indices are on the axes of each space group's standard setting. Each crystal was relaxed beforehand in r²SCAN+rVV10 in VASP. The learned potential PET-MAD ranked its faces and endings, and with D3 chose the arrangement, and but for magnetic metals and some other magnets set the film's thinning and inner displacements and each slab's far face, which DFT holds as they are. r²SCAN+rVV10 in our DFT code (PAW, 480 eV, dipole correction) relaxed up to 6 Å on each side of the interface, and the same atoms of each slab alone, for up to three pairs of endings. The values are those of the pair with the highest work of separation less the cost of its two cuts, which is the potential's less what the bare slabs gain in DFT. Band edges are those of the unstrained bulk crystals in HSE06, plus any spin–orbit shift from r²SCAN in VASP, lined up by the atoms' potentials in each slab's middle, and followed to the interface along any field there.", "check_against_measurements": {"summary": "The barriers were compared with published measurements on 249 pairs, whatever face was measured and with a pair's two barriers related by its measured gap, and were 0.45 eV off for electrons and 0.53 for holes (root mean square), with the largest misses on wide gaps. Their differences between two substrates under one metal beat predicting none, though for electrons only narrowly without the gaps of over 5 eV, but those between two metals on one substrate didn't: they were 0.44 eV off against 0.38, though 70% of those measured at 0.2 eV or more had the right sign. The works were compared with those of 62 pairs, mostly from liquid drops on ceramics or glass and then raised by 28% (the median by which the solid metals' calculated surface energies exceed their liquids' measured surface tensions), and were 0.76 J/m² too high on average, most of all on nitrides, SiC and diamond, and their differences were worse than predicting none (1.04 against 0.54 J/m²). The dipole is unchecked. Where two metals' barriers were calculated to differ by 0.65 eV or more, the measured difference was typically a third of that, so a ranking of metals is the calculation's, and may not hold in real contacts. The 25 electron barriers that were calculated at 0.6 eV or less, with 1.5 eV or more for holes, were 0.5 eV too low on average. About a fifth of the library was added after this comparison: most of its magnets, ordered alloys and semimetals, every crystal of over 24 atoms, and those with Pr, Nd or a noble gas. Eleven electron barriers with those metals, seven of them Cr's, were then 0.77 eV off, or 0.43 without Cr on BN, which was 2.2 eV too low. Three more were stopped unfinished.", "properties": {"electron barrier": {"bar": "missed, with an error in a change of substrate of 0.63 eV, against a bar of 0.40 and 1.31 for predicting no change", "least_change_taken_as_resolved": "0.65 eV"}, "hole barrier": {"bar": "missed, with an error in a change of substrate of 0.80 eV, against a bar of 0.40 and 1.71 for predicting no change", "least_change_taken_as_resolved": "0.8 eV"}}, "failed": {"a barrier's change between two metals on one substrate": "an error of 0.44 eV, against a bar of 0.40 and 0.38 for predicting no change", "work of separation": "an error in a change of 1.04 J/m², against a bar of 0.45 and 0.54 for predicting no change"}}, "known_limit": "Against measurements of liquid metals on crystals with a gap, this method's works of separation did worse than predicting no change. They are those of ideal, clean faces, and can be many times the measured ones, above all on diamond, SiC and nitrides. Our DFT code often warns that a k-mesh, which is shifted off Γ, lacks the crystal's symmetry. For 107 bulk crystals with that warning, the HSE06 gaps were within 0.1 eV of VASP's. Its effect on the slabs is untested.", "warnings": ["r²SCAN often makes a magnetic metal's moments too large, as it may Co₂FeSi's.", "Nothing tests how far the two crystals would react in time, or whether this interface could be grown. Other faces, endings or oxygen contents can give very different values."], "substrate": {"formula": "Al2O3", "space_group": "C2/m", "lattice_lengths_A": [11.754, 2.903, 5.61], "face": "(100)", "cells_in_the_ending": 1, "outer_planes_before_relaxing": "AlO₂, Al at 0.9 Å, O₂ at 2.0 Å", "on_the_relaxed_bare_face": "each element's outermost atom lies at a depth of 0.0 Å for O and 0.3 Å for Al", "hse06_gap_eV": 6.64, "r2scan_rvv10_gap_without_spin_orbit_coupling_eV": 5.57, "spin_orbit_coupling_included": false, "bare_ionisation_energy_eV": 7.94, "bare_electron_affinity_eV": 1.3}, "film": {"formula": "Co2FeSi", "space_group": "Fm-3m", "lattice_lengths_A": [5.587, 5.587, 5.587], "face": "(100)", "cells_in_the_ending": 1, "outer_planes_before_relaxing": "Co₂, FeSi at 1.4 Å, Co₂ at 2.8 Å", "on_the_relaxed_bare_face": "each element's outermost atom lies at a depth of 0.0 Å for Co, 1.2 Å for Fe and 1.2 Å for Si", "note": "The lattice lengths are the unstrained crystal's, and the bare levels the strained film's.", "bare_work_function_eV": 4.29}, "fit": "2 cells of Co₂FeSi(100) on 2 of Al₂O₃(100), with [010] along [001], in 32.6 Å² and 120 atoms; the film is strained by +3.9% and +0.4% in the plane and −2.4% along its normal", "values": {"electron_barrier_eV": 1.94, "hole_barrier_eV": 4.7, "work_of_separation_J_per_m2": 1.72, "shortest_distance_across_A": 2.05, "interface_dipole_eV": 1.05}, "standard_errors": {}, "definitions": {"electron_barrier_eV": "The substrate's conduction edge less the Fermi level.", "hole_barrier_eV": "The Fermi level less the substrate's valence edge.", "work_of_separation_J_per_m2": "The energy to part the interface into two relaxed slabs, with the film still strained.", "shortest_distance_across_A": "The shortest distance between an atom of the substrate and one of the film.", "interface_dipole_eV": "How far joining raises the film's levels against the substrate's, from where a common vacuum level puts them."}, "search": ["the learned potential PET-MAD, with D3's dispersion, relaxed 32 placings of 2 pairs of endings, and has a work of separation of 1.32 J/m² for this one", "Al₂O₃ ends, before relaxing and in one cell of its face, in AlO₂, Al at 0.9 Å, O₂ at 2.0 Å", "Co₂FeSi ends, before relaxing and in one cell of its face, in Co₂, FeSi at 1.4 Å, Co₂ at 2.8 Å", "the potential has no spin, and was given Ni in place of Co and Cr in place of Fe", "in the search, magnetic Co₂FeSi kept its bulk's structure throughout"], "other_endings": ["in the same DFT with Co₂FeSi ending in FeSi, Co₂ at 1.4 Å, FeSi at 2.8 Å, which ranks 1.11 J/m² behind: electron barrier 1.44 eV, hole barrier 5.19 eV, dipole +1.37 eV and work of separation 0.77 J/m², with a bare work function of 4.11 eV for Co₂FeSi and Fe–O nearest across (its joined cell's furthest atom, of Fe, moved 0.27 Å)"], "bonding": "shortest distance across 2.05 Å (Co–O, the film's atom first); contacts within 1.17 times their covalent radii and 0.7 Å of both atoms' shortest: Co–O 12.3 per nm² at 2.05–2.06 Å", "magnetism": ["bulk Co₂FeSi is ferromagnetic, with 1.5 µB on Co and 3.1 µB on Fe and 6.0 µB for each formula unit, which came lowest from 10 collinear starts in VASP's r²SCAN before it was relaxed, by 186 meV for each magnetic atom; longer and non-collinear orders weren't tried, and the real crystal's may differ", "in our DFT code's spheres, which differ from VASP's, its magnetic atoms nearest the interface have 1.2 to 1.3 µB on Co, against 1.6 µB on Co at the bare face; inside the slab they have 3.1 µB on Fe and 1.5 µB on Co", "with spins started as in the bulk, the joined cell has 56.9 µB, and its parts 58.5"], "moments_of_the_structures_atoms_bohr_magnetons": [0.0, 0.0, 0.0, 0.0, -0.0, -0.0, -0.0, -0.0, 0.0, 0.0, 0.0, 0.0, -0.0, 0.0, -0.0, -0.0, -0.0, 0.0, 0.0, 0.0, 0.0, 0.0, 0.0, -0.0, 0.0, 0.0, 0.0, 0.0, 0.0, 0.0, 0.0, 0.0, -0.0, 0.0, 0.0, -0.0, -0.0, -0.0, -0.01, -0.01, 0.0, 0.0, 0.0, -0.0, -0.0, -0.0, 0.0, -0.0, 0.0, 0.0, 0.0, 0.0, -0.0, 0.0, 0.0, -0.0, -0.0, 0.0, 0.0, 0.0, 0.0, 0.0, 0.0, -0.0, 0.0, 0.0, 0.0, 0.0, 0.0, 0.0, 0.0, 0.0, -0.0, 0.0, 0.0, -0.0, -0.0, -0.01, -0.01, -0.01, 3.26, 0.01, 1.59, 1.59, 3.06, -0.01, 1.52, 1.52, 3.09, -0.01, 1.47, 1.47, 3.02, -0.03, 1.33, 1.32, 2.88, -0.05, 1.24, 1.26, 3.26, 0.01, 1.59, 1.59, 3.06, -0.01, 1.52, 1.52, 3.09, -0.01, 1.47, 1.47, 3.02, -0.03, 1.32, 1.33, 2.91, -0.05, 1.26, 1.24], "structure": {"cell_A": [[0.0, 5.61, 0.0], [-5.806, 0.0, 0.0], [0.0, 0.0, 50.4]], "symbols": "O O Al Al O O Al Al O O O O Al Al O O Al Al O O O O Al Al O O Al Al O O O O Al Al O O Al Al O O O O Al Al O O Al Al O O O O Al Al O O Al Al O O O O Al Al O O Al Al O O O O Al Al O O Al Al O O Fe Si Co Co Fe Si Co Co Fe Si Co Co Fe Si Co Co Fe Si Co Co Fe Si Co Co Fe Si Co Co Fe Si Co Co Fe Si Co Co Fe Si Co Co", "substrate_atoms": 80, "positions_from_the_learned_potential_A": [[-1.45, 1.14, 7.56], [-1.45, 4.31, 7.59], [-2.9, 5.53, 7.82], [-1.45, 2.72, 8.4], [-2.9, 2.7, 9.42], [-2.9, 5.56, 9.64], [-1.45, 5.52, 10.61], [-2.9, 2.8, 11.3], [-1.45, 3.97, 11.39], [-1.45, 1.45, 11.49], [-2.9, 2.64, 13.24], [-0.0, 0.11, 13.37], [-1.45, 1.28, 13.41], [-2.9, 4.16, 14.18], [-1.45, 4.11, 15.16], [-1.45, 1.41, 15.27], [-2.9, 1.36, 16.25], [-1.45, 4.23, 17.02], [-2.9, 5.41, 17.06], [-0.0, 2.88, 17.19], [-1.45, 4.06, 18.94], [-1.45, 1.53, 19.07], [-2.9, 2.71, 19.11], [-1.45, 5.59, 19.88], [-2.9, 5.54, 20.86], [-2.9, 2.83, 20.97], [-1.45, 2.78, 21.96], [-2.9, 0.05, 22.72], [-1.45, 1.23, 22.76], [-1.45, 4.31, 22.89], [-2.91, 5.48, 24.67], [-5.8, 2.96, 24.79], [-1.45, 4.13, 24.79], [-2.91, 1.4, 25.58], [-1.45, 1.37, 26.55], [-1.45, 4.23, 26.69], [-5.81, 4.2, 27.65], [-1.45, 1.39, 28.38], [-0.01, 2.64, 28.51], [-0.01, 0.15, 28.52], [-4.35, 1.14, 7.56], [-4.35, 4.31, 7.59], [-5.81, 5.53, 7.82], [-4.35, 2.72, 8.4], [-5.81, 2.7, 9.42], [-5.8, 5.56, 9.64], [-4.35, 5.52, 10.61], [-5.8, 2.8, 11.3], [-4.35, 3.97, 11.39], [-4.35, 1.45, 11.49], [-5.81, 2.64, 13.24], [-2.9, 0.11, 13.37], [-4.35, 1.28, 13.41], [0.0, 4.16, 14.18], [-4.35, 4.11, 15.16], [-4.35, 1.41, 15.27], [0.0, 1.36, 16.25], [-4.35, 4.23, 17.02], [0.0, 5.41, 17.06], [-2.9, 2.88, 17.19], [-4.35, 4.06, 18.94], [-4.35, 1.53, 19.07], [0.0, 2.71, 19.11], [-4.35, 5.59, 19.88], [0.0, 5.54, 20.86], [0.0, 2.83, 20.97], [-4.35, 2.78, 21.96], [0.0, 0.05, 22.72], [-4.35, 1.23, 22.76], [-4.35, 4.31, 22.89], [-5.8, 5.48, 24.67], [-2.9, 2.96, 24.79], [-4.35, 4.13, 24.79], [-5.79, 1.4, 25.58], [-4.35, 1.37, 26.6], [-4.35, 4.23, 26.7], [-2.9, 4.2, 27.65], [-4.35, 1.39, 28.51], [-2.88, 2.64, 28.51], [-2.88, 0.14, 28.53], [-1.45, 4.2, 42.84], [-4.35, 4.2, 42.84], [-5.8, 2.8, 41.47], [-2.9, 2.8, 41.47], [-4.35, 4.2, 40.11], [-1.45, 4.2, 40.11], [-2.9, 2.8, 38.75], [-2.9, 5.6, 38.75], [-1.45, 4.2, 37.38], [-4.35, 4.2, 37.38], [-2.9, 5.6, 36.02], [-2.9, 2.8, 36.02], [-4.35, 4.2, 34.66], [-1.45, 4.2, 34.66], [-2.9, 2.8, 33.29], [-2.9, 5.6, 33.29], [-1.45, 4.2, 31.93], [-4.35, 4.2, 31.93], [-2.9, 5.6, 30.57], [-2.9, 2.8, 30.57], [-4.35, 1.4, 42.84], [-1.45, 1.4, 42.84], [-2.9, 5.6, 41.47], [-5.8, 5.6, 41.47], [-1.45, 1.4, 40.11], [-4.35, 1.4, 40.11], [-5.8, 5.6, 38.75], [-5.8, 2.8, 38.75], [-4.35, 1.4, 37.38], [-1.45, 1.4, 37.38], [-5.8, 2.8, 36.02], [-5.8, 5.6, 36.02], [-1.45, 1.4, 34.66], [-4.35, 1.4, 34.66], [-5.8, 5.6, 33.29], [-5.8, 2.8, 33.29], [-4.35, 1.4, 31.93], [-1.45, 1.4, 31.93], [-5.8, 2.8, 30.57], [-5.8, 5.6, 30.57]], "relaxed_positions_A": [[-1.45, 1.14, 7.56], [-1.45, 4.31, 7.59], [-2.9, 5.53, 7.82], [-1.45, 2.72, 8.4], [-2.9, 2.7, 9.42], [-2.9, 5.56, 9.64], [-1.45, 5.52, 10.61], [-2.9, 2.8, 11.3], [-1.45, 3.97, 11.39], [-1.45, 1.45, 11.49], [-2.9, 2.64, 13.24], [0.0, 0.11, 13.37], [-1.45, 1.28, 13.41], [-2.9, 4.16, 14.18], [-1.45, 4.11, 15.16], [-1.45, 1.41, 15.27], [-2.9, 1.36, 16.25], [-1.45, 4.23, 17.02], [-2.9, 5.41, 17.06], [0.0, 2.88, 17.19], [-1.45, 4.06, 18.94], [-1.45, 1.53, 19.07], [-2.9, 2.71, 19.11], [-1.45, 5.59, 19.88], [-2.9, 5.54, 20.86], [-2.9, 2.83, 20.97], [-1.45, 2.78, 21.96], [-2.9, 0.05, 22.72], [-1.45, 1.23, 22.76], [-1.45, 4.31, 22.89], [-2.9, 5.49, 24.66], [-5.8, 2.96, 24.77], [-1.45, 4.13, 24.82], [-2.91, 1.41, 25.59], [-1.45, 1.38, 26.56], [-1.45, 4.23, 26.68], [-5.81, 4.21, 27.66], [-1.45, 1.4, 28.42], [-0.01, 2.65, 28.49], [-0.01, 0.16, 28.51], [-4.35, 1.14, 7.56], [-4.35, 4.31, 7.59], [-5.81, 5.53, 7.82], [-4.35, 2.72, 8.4], [-5.81, 2.7, 9.42], [-5.8, 5.56, 9.64], [-4.35, 5.52, 10.61], [-5.8, 2.8, 11.3], [-4.35, 3.97, 11.39], [-4.35, 1.45, 11.49], [-5.81, 2.64, 13.24], [-2.9, 0.11, 13.37], [-4.35, 1.28, 13.41], [0.0, 4.16, 14.18], [-4.35, 4.11, 15.16], [-4.35, 1.41, 15.27], [0.0, 1.36, 16.25], [-4.35, 4.23, 17.02], [0.0, 5.41, 17.06], [-2.9, 2.88, 17.19], [-4.35, 4.06, 18.94], [-4.35, 1.53, 19.07], [0.0, 2.71, 19.11], [-4.35, 5.59, 19.88], [0.0, 5.54, 20.86], [0.0, 2.83, 20.97], [-4.35, 2.78, 21.96], [0.0, 0.05, 22.72], [-4.35, 1.23, 22.76], [-4.35, 4.31, 22.89], [-5.8, 5.49, 24.66], [-2.9, 2.96, 24.77], [-4.35, 4.13, 24.82], [-5.8, 1.41, 25.59], [-4.35, 1.38, 26.58], [-4.35, 4.23, 26.69], [-2.9, 4.21, 27.66], [-4.35, 1.4, 28.49], [-2.89, 2.65, 28.49], [-2.89, 0.16, 28.51], [-1.45, 4.2, 42.71], [-4.35, 4.2, 42.71], [-5.81, 2.8, 41.34], [-2.9, 2.8, 41.34], [-4.35, 4.2, 39.98], [-1.45, 4.2, 39.98], [-2.9, 2.8, 38.61], [-2.9, 5.61, 38.61], [-1.45, 4.2, 37.25], [-4.35, 4.2, 37.25], [-2.9, 5.61, 35.89], [-2.9, 2.8, 35.89], [-4.35, 4.2, 34.5], [-1.45, 4.2, 34.5], [-2.91, 2.8, 33.18], [-2.91, 5.61, 33.18], [-1.45, 4.2, 31.76], [-4.35, 4.2, 31.75], [-2.88, 5.61, 30.56], [-2.88, 2.8, 30.55], [-4.35, 1.4, 42.71], [-1.45, 1.4, 42.71], [-2.9, 5.61, 41.34], [-5.81, 5.61, 41.34], [-1.45, 1.4, 39.98], [-4.35, 1.4, 39.98], [-5.81, 5.61, 38.61], [-5.81, 2.8, 38.61], [-4.35, 1.4, 37.25], [-1.45, 1.4, 37.25], [-5.81, 2.8, 35.89], [-5.81, 5.61, 35.89], [-1.45, 1.4, 34.5], [-4.35, 1.4, 34.49], [-5.8, 5.61, 33.18], [-5.8, 2.8, 33.18], [-4.35, 1.4, 31.72], [-1.45, 1.4, 31.77], [-5.82, 2.8, 30.55], [-5.82, 5.61, 30.56]], "largest_force_eV_per_A": 0.06}, "run_times": ["structure search with the learned potential PET-MAD and D3 (120 atoms): 179 s on 16 vCPUs (Intel Xeon).", "r²SCAN+rVV10 potentials and edges of a bulk crystal in our DFT code (10 atoms): 5 s on 16 vCPUs (Intel Xeon).", "HSE06 band edges of a bulk crystal in our DFT code (10 atoms): 27 s on 16 vCPUs (Intel Xeon).", "r²SCAN+rVV10 relaxation of a slab in our DFT code, 5 runs (40 to 120 atoms): 62 to 3,117 s each on 16 vCPUs (AMD EPYC).", "r²SCAN+rVV10 single point of a slab in our DFT code, 2 runs (120 atoms): 245 to 420 s each on 60 vCPUs (AMD EPYC, Intel Xeon).", "r²SCAN+rVV10 single point of a slab in our DFT code, 3 runs (40 to 80 atoms): 55 to 113 s each on 16 vCPUs (AMD EPYC)."]}